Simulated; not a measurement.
{"title": "Diffusion of Cr through TiB₂, as an interstitial", "series": ["Cr in conducting borides, oxides and phosphides, between the sites", "Guests in TiB₂, between the sites"], "method": "Plane-wave PAW DFT in our DFT code, in a neutral periodic cell of the ideal crystal, of fixed size, at 0 K, with no zero-point energy or spin–orbit coupling. The learned potential PET-OMat-S 1.0 proposed starting structures, and gives none of the values. r²SCAN relaxed them with quicker settings: a 2×2×2 k-mesh, a smearing of 0.2 eV, coarser grids, larger cores for a host's late metals, and plane waves that fade out around 390 eV. r²SCAN's energies are single points at those structures, on a 6×6×5 mesh (interpolated from a coarser one) with that cutoff at 510 eV and a search for lower electronic and magnetic states, and are extrapolated from a smearing of 0.1 eV to none. PBEsol, RPBE and optB86b-vdW gave single points on the coarse mesh, with spin only where r²SCAN has moments and with those structures stretched to each one's own lattice, and take r²SCAN's correction for the mesh.", "search": "The potential found 11 forms and tried 48 paths between them. r²SCAN then made 25 relaxations, screened the saddles that could matter by single points, and made 15 climbing-image elastic bands, from bent starts. No saddle's vibrations were calculated. The search lets the guest push out a host atom that stays near, but adds no other defect to the ideal crystal. This is diffusion through the perfect lattice, while in a real film grain boundaries are often much faster.", "definitions": "The migration barrier is the highest saddle of the lowest path found on which the guest can travel without end, over the defect's lowest form. The highest saddle over the guest's own element is the solution energy plus the barrier. The guest comes from body-centred cubic Cr, begun antiferromagnetic, whose atoms' moments, in μB, are 2.5 in r²SCAN, 0.0 in PBEsol, 1.4 in RPBE and 0.8 in optB86b-vdW. A relaxation volume is by how much the defect would swell the crystal at a fixed shape (which the bulk modulus also assumes), and directions are on the conventional cell's three axes.", "known_errors": "Interstitials' barriers in compounds haven't been checked against measurements. In tests, a final mesh 1.6 times as dense moved 9 barriers by 0.01 eV on average (0.4% of their size, and 0.03 eV at most), and 21 vacancies' formation energies by 0.03 eV on average (1.4% of their size, and 0.13 eV at most). Cells of twice the size moved 14 barriers by 0.09 eV on average (3.0% of their size, and 0.39 eV at most), and 12 vacancies' formation energies by 0.07 eV on average (2.3% of their size, and 0.29 eV at most). VASP in our DFT code's place moved 7 barriers by 0.01 eV on average (0.3% of their size, and 0.02 eV at most), and 4 vacancies' formation energies by 0.01 eV on average (0.3% of their size, and 0.02 eV at most). The search can miss a lower path or form. Of 53 routes that a test searched again, twice as hard and with other potentials, 4 ended with a saddle or a resting form over 0.1 eV lower, and 2 with one that much higher, by up to 23% of the barrier. ", "host": {"name": "TiB₂", "structure": "AlB₂ type", "space_group": "P6/mmm (191)", "r²SCAN lattice constants, Å": [3.025, 3.025, 3.222], "r²SCAN bulk modulus, GPa": 263, "supercell": "192 sites, at least 12.1 Å from their images", "formation energy, eV per atom": {"r²SCAN": -1.12, "PBEsol": -1.13, "RPBE": -1.04, "optB86b-vdW": -1.1}, "r²SCAN mean Bader charges, e": {"Ti": 1.54, "B": -0.77}, "r²SCAN chemical potentials, in eV from the pure elements'": {"Ti-rich": {"Ti": 0.0, "B": -1.68}, "B-rich": {"Ti": -3.36, "B": 0.0}}}, "values": {"migration barrier, eV": {"r²SCAN": 0.65, "PBEsol": 0.65, "RPBE": 0.57, "optB86b-vdW": 0.61}, "solution energy, eV": {"r²SCAN": 9.66, "PBEsol": 9.26, "RPBE": 9.17, "optB86b-vdW": 9.08}, "highest saddle over the guest's own element, eV": {"r²SCAN": 10.31, "PBEsol": 9.91, "RPBE": 9.74, "optB86b-vdW": 9.69}, "directions": "That barrier is for travel within the (0 0 1) plane or any equivalent.", "migration barrier in all three dimensions, eV": {"r²SCAN": 2.18, "PBEsol": 2.33, "RPBE": 2.0, "optB86b-vdW": 2.22}, "agreement": "r²SCAN, PBEsol, RPBE and optB86b-vdW put the migration barrier from 0.57 to 0.65 eV, a spread of 12% of r²SCAN's value."}, "rates": {"about": "Each is log₁₀ of a rate in s⁻¹, as ν exp(−E/kT) with that functional's energy. ν is 6.9 THz, the frequency in a sine-shaped well of the limiting hop's r²SCAN height, length and mass. That leaves out the entropy and the number of equivalent hops, which can add two or more decades, and an error of 0.1 eV is 0.75 decades at 400 °C.", "one interstitial's passages over the highest saddle": {"100 °C": {"r²SCAN": 4.0, "PBEsol": 4.1, "RPBE": 5.1, "optB86b-vdW": 4.6}, "400 °C": {"r²SCAN": 7.9, "PBEsol": 8.0, "RPBE": 8.6, "optB86b-vdW": 8.3}, "800 °C": {"r²SCAN": 9.8, "PBEsol": 9.8, "RPBE": 10.2, "optB86b-vdW": 10.0}}}, "the lowest form, in r²SCAN": {"form": "The guest lies off the sites, 1.1 Å from the nearest.", "guest's nearest atoms' distances, Å": {"Ti": [1.76, 2.29, 2.29], "B": [1.97, 1.97, 2.23, 2.23, 2.23, 2.23]}, "guest's Bader charge, e": 0.23, "guest's Bader volume, Å³": 8.8, "guest's moment, μB": 0.0, "relaxation volume, Å³": 17.1, "atoms around the guest (x y z from it, Å)": "Ti -1.53 0.88 0.00; B 0.63 -0.36 -1.84; B 0.63 -0.36 1.84; B -0.93 -1.18 1.64; B 0.56 1.40 1.64; B -0.93 -1.18 -1.64; B 0.56 1.40 -1.64; Ti 0.65 -2.20 0.00; Ti 2.23 0.53 0.00; B 2.12 -1.22 1.67; B 2.12 -1.22 -1.68; B -2.51 -0.31 1.69; B -0.99 2.33 1.69; B -2.51 -0.31 -1.69; B -0.99 2.33 -1.69; Ti -2.43 -2.02 0.00; Ti 0.53 3.12 0.00; B -2.54 1.47 1.77; B -2.54 1.47 -1.77; Ti -0.96 0.56 3.27; Ti -0.96 0.56 -3.27; B -0.94 -2.94 1.62"}, "the highest saddle, in r²SCAN": {"on a hop in which": "the guest moves 1.11 Å", "guest's nearest atoms' distances, Å": {"Ti": [1.79, 2.15], "B": [1.91, 1.92, 2.18, 2.18]}, "guest's Bader charge, e": 0.21, "guest's Bader volume, Å³": 8.9, "guest's moment, μB": 0.0, "relaxation volume, Å³": 17.8, "atoms around the guest (x y z from it, Å)": "Ti 0.86 1.49 -0.49; B -1.09 0.07 1.58; B 0.61 -0.91 1.57; Ti -1.06 -1.83 -0.37; B -0.96 0.09 -1.95; B 0.57 -0.79 -1.95; B -0.91 1.80 1.26; B 2.02 0.11 1.26; Ti -2.48 0.95 -0.33; Ti 2.07 -1.67 -0.33; B -0.94 1.88 -2.00; B 2.10 0.13 -2.00; B -2.52 -0.81 1.34; B 0.56 -2.59 1.34; Ti 0.55 0.96 2.91; B 0.58 2.76 1.34; B 2.11 1.88 1.34; B -2.48 -0.80 -1.97; B 0.55 -2.55 -1.97"}, "path": {"about": "Energies here are r²SCAN's with the quicker settings, over form A, which is the lowest with the final ones. These hops can be repeated without end, and each round advances the guest by 1.51 Å along [1 0 0] on average.", "forms": {"A": {"energy, eV": 0.0, "form": "The guest lies off the sites, 1.1 Å from the nearest."}, "B": {"energy, eV": 0.59, "form": "The guest lies off the sites, 1.61 Å from the nearest."}}, "hops": [{"from": "A", "to": "B", "in which": "the guest moves 0.64 Å", "top, eV": 0.61}, {"from": "B", "to": "A", "in which": "the guest moves 0.64 Å", "top, eV": 0.61}, {"from": "A", "to": "A", "in which": "the guest moves 1.11 Å", "top, eV": 0.64}]}, "run_times": ["r²SCAN relaxation of the perfect supercell, in our DFT code (192 atoms): 76 s on 16 vCPUs (AMD EPYC).", "r²SCAN single points at the full cutoff, on the fine mesh with a search for lower electronic states, and on the coarse mesh, in our DFT code (192 atoms): 536 s on 32 vCPUs (Intel Xeon).", "single points in PBEsol, RPBE, optB86b-vdW, in our DFT code (192 atoms): 270 s on 8 vCPUs (Intel Xeon).", "relaxations of a reference crystal or molecule in each functional, in our DFT code, 8 runs (2 to 36 atoms): 7 to 52 s each on 8 vCPUs (AMD EPYC).", "a search for forms and paths with the learned potential PET-OMat-S 1.0, which only proposes structures (193 atoms): 2,156 s on 8 vCPUs (AMD EPYC).", "a stretch of the search for the lowest path, which is many r²SCAN relaxations and elastic bands, in our DFT code (193 atoms): 616 s on one H100.", "r²SCAN single points at the full cutoff, on the fine mesh with a search for lower electronic states, and on the coarse mesh, in our DFT code, 5 runs (193 atoms): 43 to 65 s each on one H100.", "single points in PBEsol, RPBE, optB86b-vdW, in our DFT code (193 atoms): 51 s on one H100."]}